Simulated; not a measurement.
{"title": "N dissolved in WC, between its sites and at its vacancies", "series": ["Light impurities in WC, at C vacancies", "Light impurities in WC, at W vacancies", "Light impurities in WC, between the sites", "N in conducting carbides, at vacancies", "N in conducting carbides, between the sites"], "method": "Plane-wave PAW DFT in VASP 6.6.1, in a neutral periodic cell of the ideal crystal, of fixed size, with no spin–orbit coupling. The supercells have no spin, though PBEsol tested the guest's main structures for a moment. The learned potentials PET-OMat-S 1.0 and PET-MAD-S 1.6 proposed structures and shaped the optimiser's steps, and give none of the values. r²SCAN relaxed them with quicker settings: a coarse 2×2×2 k-mesh, a smearing of 0.2 eV, a cutoff of 400 eV, and softer PAW datasets, some with fewer semicore shells. Those also gave the guest's force constants, by central differences with the host held still. Its final energies are single points at 500 eV, with the recommended or harder datasets, on a 5×5×5 mesh in the coarse mesh's density (Harris's energy), extrapolated from a smearing of 0.1 eV to none. For those each structure was given any symmetry that it had within 0.1 Å, and stretched to those datasets' lattice, which was relaxed at 800 eV. r²SCAN+rVV10, PBEsol and RPBE gave single points at those structures on the coarse mesh, stretched to each one's own lattice (for r²SCAN+rVV10 only to first order, by the pressure), and take r²SCAN's correction for the mesh and its force constants. Each relaxed its own gases and elements.", "search": "Each potential relaxed the guest from starts all over the crystal and within 2.8 Å of each vacancy, and shook the lowest forms. Forms with a neighbour of another element in the vacancy, and the guest at that neighbour's site, were also sought. r²SCAN screened the unlike low ones by single points, and relaxed the likeliest. A lower form can be missed, and the guest meets no other defect or guest. Twenty random cases were searched again, harder and from another seed but with the same potentials. They gave no lower interstitial, and one trap that was 0.04 eV lower. ", "definitions": "A solution energy is that of putting one guest atom in the crystal, in the lowest form found, and is positive where that costs energy. It's static unless it has the zero-point energies, of the guest and the gas alone. At a vacancy the guest may take the empty site or lie beside it, and the removed atom joins its own pure element (diamond; body-centred cubic W), so those energies are lower in a crystal that is poor in that element, and the sites are not for one equilibrium. A binding energy is that gained when an interstitial guest meets a vacancy that is already there. A solubility is the guests per host atom in equilibrium with 1 bar of each named gas, for an ideal gas and guests that don't meet. Above about −2 it only says how far the guest's activity must fall for the solution to be dilute, and any compound that the guest forms with the host would cap it. Values at a temperature count the guest's own harmonic vibrations and its equivalent places, but not the host's vibrations, expansion, melting or changes of phase, which can be worth a decade or two. A relaxation volume is the defect's swelling of the crystal at a fixed shape: the rise in the cell's pressure times its volume, over the bulk modulus for an even scaling of the perfect crystal. A free crystal's can differ much where the crystal is anisotropic or its atoms shift under pressure, and a small one even in sign. The strain energy is roughly what the even swelling would release, and hasn't been taken off.", "known_errors": "We found no sound measurement for this sort of guest and host, so these values are unchecked. In tests, a still finer mesh moved solution and binding energies by up to 0.07 eV (6%) in eight cases, harder datasets at 600 eV by up to 0.04 eV (1%) in six, and a self-consistent density moved five solution energies by up to 0.03 eV (1%). Seventeen metals' vacancies were within 3% of a second program's. The fine mesh's own correction can be 0.6 eV (20 to 60%), so the other methods, which borrow it, aren't wholly independent. The cell's size wasn't tested. Relaxation volumes come from the coarse mesh, and were up to 12% off for five interstitials, and probably about 20% for copper's vacancy, though one doubtful test gave 50%.", "host": {"name": "WC", "structure": "WC type", "space_group": "P-6m2 (187)", "r²SCAN lattice constants, Å": [2.917, 2.917, 2.839], "r²SCAN bulk modulus, under a uniform stretch with no relaxation, GPa": 405, "supercell": "128 sites, about 11 Å or more from their images", "formation energy, eV per atom": {"r²SCAN": -0.21, "r²SCAN+rVV10": -0.21, "PBEsol": -0.23, "RPBE": -0.19}, "r²SCAN mean Bader charges, e": {"W": 1.43, "C": -1.43}}, "forms": {"as an interstitial": {"solution energy, eV": {"from N₂ gas": {"static": {"r²SCAN": 3.87, "r²SCAN+rVV10": 3.81, "PBEsol": 3.73, "RPBE": 4.14}, "with zero-point energies": {"r²SCAN": 3.96, "r²SCAN+rVV10": 3.9, "PBEsol": 3.82, "RPBE": 4.23}}, "from NH₃, leaving H₂": {"static": {"r²SCAN": 4.86, "r²SCAN+rVV10": 4.8, "PBEsol": 4.96, "RPBE": 4.96}, "with zero-point energies": {"r²SCAN": 4.51, "r²SCAN+rVV10": 4.45, "PBEsol": 4.61, "RPBE": 4.62}}}, "agreement": "r²SCAN, r²SCAN+rVV10, PBEsol and RPBE put the static solution energy from N₂ gas from 3.73 to 4.14 eV, a spread of 11% of r²SCAN's value.", "log₁₀ of the solubility in this form": {"under N₂": {"100 °C": {"r²SCAN": -57.8, "r²SCAN+rVV10": -57.0, "PBEsol": -56.0, "RPBE": -61.5}, "400 °C": {"r²SCAN": -34.3, "r²SCAN+rVV10": -33.8, "PBEsol": -33.2, "RPBE": -36.3}, "800 °C": {"r²SCAN": -23.3, "r²SCAN+rVV10": -23.0, "PBEsol": -22.7, "RPBE": -24.6}}, "under NH₃ and H₂": {"100 °C": {"r²SCAN": -61.1, "r²SCAN+rVV10": -60.3, "PBEsol": -62.5, "RPBE": -62.6}, "400 °C": {"r²SCAN": -33.5, "r²SCAN+rVV10": -33.1, "PBEsol": -34.3, "RPBE": -34.3}, "800 °C": {"r²SCAN": -20.6, "r²SCAN+rVV10": -20.3, "PBEsol": -21.1, "RPBE": -21.1}}}, "r²SCAN's lowest form": {"form": "The guest is on a site of C, 0.65 Å from its centre. Site with no atom of its own within 0.7 Å: C (0.6 Å from the guest). An atom of C (1.3 Å from the guest) lies off the sites, or shares one.", "guest's nearest atoms' distances, Å": {"C": [1.28]}, "guest's Bader charge, e": -1.51, "guest's Bader volume, Å³": 7.6, "quanta of the guest's vibrations, meV": [88, 88, 155], "relaxation volume, Å³": 11.1, "strain energy of the fixed cell, eV": 0.12, "atoms around the guest (x y z from it, Å)": "C 0.00 0.00 -1.28; W 0.00 -1.76 0.87; W -1.52 0.88 0.87; W 1.52 0.88 0.87; C 0.00 0.00 2.29; W 0.00 -1.77 -2.17; W -1.53 0.88 -2.17; W 1.53 0.88 -2.17; C 2.90 0.02 -0.65; C -2.90 0.02 -0.65; C -1.47 2.50 -0.65; C 1.47 2.50 -0.65; C 1.43 -2.53 -0.65; C -1.43 -2.53 -0.65; W 2.92 -1.68 0.77; W -2.92 -1.68 0.77; W 0.00 3.37 0.77"}}, "at the C vacancy": {"lone vacancy's formation energy, eV": {"r²SCAN": 2.55, "r²SCAN+rVV10": 2.63, "PBEsol": 2.61, "RPBE": 2.36}, "solution energy, with the making of the vacancy, eV": {"from N₂ gas": {"static": {"r²SCAN": -1.16, "r²SCAN+rVV10": -1.3, "PBEsol": -1.26, "RPBE": -0.56}, "with zero-point energies": {"r²SCAN": -1.13, "r²SCAN+rVV10": -1.28, "PBEsol": -1.23, "RPBE": -0.54}}, "from NH₃, leaving H₂": {"static": {"r²SCAN": -0.17, "r²SCAN+rVV10": -0.31, "PBEsol": -0.03, "RPBE": 0.26}, "with zero-point energies": {"r²SCAN": -0.58, "r²SCAN+rVV10": -0.72, "PBEsol": -0.44, "RPBE": -0.15}}}, "binding energy, eV": {"static": {"r²SCAN": 7.58, "r²SCAN+rVV10": 7.74, "PBEsol": 7.6, "RPBE": 7.07}, "with zero-point energies": {"r²SCAN": 7.64, "r²SCAN+rVV10": 7.8, "PBEsol": 7.67, "RPBE": 7.13}}, "agreement": "r²SCAN, r²SCAN+rVV10, PBEsol and RPBE put the static binding energy from 7.07 to 7.74 eV, a spread of 9% of r²SCAN's value.", "log₁₀ of the vacancies per host atom that would trap half of the guests": {"100 °C": {"r²SCAN": -103.3, "r²SCAN+rVV10": -105.5, "PBEsol": -103.7, "RPBE": -96.4}, "400 °C": {"r²SCAN": -57.5, "r²SCAN+rVV10": -58.7, "PBEsol": -57.6, "RPBE": -53.6}, "800 °C": {"r²SCAN": -36.2, "r²SCAN+rVV10": -37.0, "PBEsol": -36.3, "RPBE": -33.8}}, "in r²SCAN": {"form": "The guest is on a site of C, 0.0 Å from its centre.", "guest's nearest atoms' distances, Å": {"W": [2.21, 2.21, 2.21, 2.21, 2.21, 2.21], "C": [2.83, 2.83]}, "guest's Bader charge, e": -1.47, "guest's Bader volume, Å³": 9.1, "quanta of the guest's vibrations, meV": [66, 69, 69], "relaxation volume, Å³": -0.8, "strain energy of the fixed cell, eV": 0.0, "atoms around the guest (x y z from it, Å)": "W 0.00 -1.69 -1.43; W 0.00 -1.69 1.43; W -1.46 0.84 -1.43; W -1.46 0.84 1.43; W 1.46 0.84 -1.43; W 1.46 0.84 1.43; C 0.00 0.00 2.83; C 0.00 0.00 -2.83; C 2.91 0.00 0.00; C -2.91 0.00 0.00; C -1.46 2.52 0.00; C 1.46 2.52 0.00; C 1.46 -2.52 0.00; C -1.46 -2.52 0.00"}}, "at the W vacancy": {"lone vacancy's formation energy, eV": {"r²SCAN": 6.42, "r²SCAN+rVV10": 6.64, "PBEsol": 6.71, "RPBE": 6.02}, "solution energy, with the making of the vacancy, eV": {"from N₂ gas": {"static": {"r²SCAN": 5.86, "r²SCAN+rVV10": 5.88, "PBEsol": 5.83, "RPBE": 6.03}, "with zero-point energies": {"r²SCAN": 5.89, "r²SCAN+rVV10": 5.91, "PBEsol": 5.86, "RPBE": 6.06}}, "from NH₃, leaving H₂": {"static": {"r²SCAN": 6.85, "r²SCAN+rVV10": 6.88, "PBEsol": 7.06, "RPBE": 6.85}, "with zero-point energies": {"r²SCAN": 6.44, "r²SCAN+rVV10": 6.46, "PBEsol": 6.66, "RPBE": 6.45}}}, "binding energy, eV": {"static": {"r²SCAN": 4.43, "r²SCAN+rVV10": 4.57, "PBEsol": 4.61, "RPBE": 4.13}, "with zero-point energies": {"r²SCAN": 4.5, "r²SCAN+rVV10": 4.63, "PBEsol": 4.67, "RPBE": 4.19}}, "agreement": "r²SCAN, r²SCAN+rVV10, PBEsol and RPBE put the static binding energy from 4.13 to 4.61 eV, a spread of 11% of r²SCAN's value.", "log₁₀ of the vacancies per host atom that would trap half of the guests": {"100 °C": {"r²SCAN": -61.6, "r²SCAN+rVV10": -63.4, "PBEsol": -64.0, "RPBE": -57.5}, "400 °C": {"r²SCAN": -34.7, "r²SCAN+rVV10": -35.7, "PBEsol": -36.0, "RPBE": -32.4}, "800 °C": {"r²SCAN": -22.2, "r²SCAN+rVV10": -22.8, "PBEsol": -23.0, "RPBE": -20.8}}, "in r²SCAN": {"form": "The guest is on a site of C, 0.11 Å from its centre. Site with no atom of its own within 0.7 Å: W (2.3 Å from the guest). An atom of C (3.8 Å from the guest) lies off the sites, or shares one.", "guest's nearest atoms' distances, Å": {"W": [2.12, 2.12, 2.16, 2.2, 2.2], "C": [2.75]}, "guest's Bader charge, e": -1.42, "guest's Bader volume, Å³": 10.2, "quanta of the guest's vibrations, meV": [67, 69, 71], "relaxation volume, Å³": -1.2, "strain energy of the fixed cell, eV": 0.0, "atoms around the guest (x y z from it, Å)": "W -1.45 0.78 1.34; W 1.45 0.78 1.34; W 0.00 -1.75 1.26; W -1.43 0.75 -1.50; W 1.43 0.75 -1.50; C 0.00 -0.08 2.75; C -1.46 2.45 -0.08; C 1.46 2.45 -0.08; C 2.90 -0.09 -0.08; C -2.90 -0.09 -0.08; C 0.00 0.02 -2.98; C 1.52 -2.64 -0.02; C -1.52 -2.64 -0.02"}}}, "run_times": ["a perfect crystal, relaxed in r²SCAN in VASP, 4 runs (1 to 2 atoms): 68 to 289 s each on 32 vCPUs (AMD EPYC, Intel Xeon).", "a perfect crystal, relaxed in PBEsol in VASP, 3 runs (1 to 2 atoms): 49 to 114 s each on 32 vCPUs (AMD EPYC).", "a perfect crystal, relaxed in RPBE in VASP, 3 runs (1 to 2 atoms): 35 to 168 s each on 32 vCPUs (AMD EPYC, Intel Xeon).", "a perfect crystal, relaxed in r²SCAN+rVV10 in VASP, 3 runs (1 to 2 atoms): 68 to 114 s each on 32 vCPUs (AMD EPYC).", "a reference gas, relaxed in r²SCAN in VASP, with its vibrations, 3 runs (2 to 4 atoms): 197 to 542 s each on 16 vCPUs (AMD EPYC).", "a reference gas, relaxed in PBEsol in VASP, with its vibrations, 3 runs (2 to 4 atoms): 131 to 211 s each on 16 vCPUs (AMD EPYC).", "a reference gas, relaxed in RPBE in VASP, with its vibrations, 3 runs (2 to 4 atoms): 90 to 210 s each on 16 vCPUs (AMD EPYC).", "a reference gas, relaxed in r²SCAN+rVV10 in VASP, with its vibrations, 3 runs (2 to 4 atoms): 550 to 1,448 s each on 16 vCPUs (AMD EPYC).", "single points in r²SCAN and r²SCAN+rVV10 in VASP, with Bader charges by critic2, and r²SCAN's levels on the fine mesh, 8 runs (127 to 129 atoms): 2,472 to 9,469 s each on 32 vCPUs (AMD EPYC, Intel Xeon).", "a PBEsol single point in VASP, on the coarse mesh, 8 runs (127 to 129 atoms): 568 to 1,108 s each on 16 vCPUs (AMD EPYC, Intel Xeon).", "a RPBE single point in VASP, on the coarse mesh, 8 runs (127 to 129 atoms): 809 to 1,681 s each on 16 vCPUs (AMD EPYC, Intel Xeon).", "a search for forms and paths with the learned potential PET-OMat-S 1.0, which only proposes structures (129 atoms): 1,509 s on 8 vCPUs (Intel Xeon).", "a search for forms and paths with the learned potential PET-MAD-S 1.6, which only proposes structures (129 atoms): 2,396 s on 8 vCPUs (AMD EPYC).", "the choice of the next runs, with any further paths from the learned potential PET-OMat-S 1.0, 21 runs: 3 to 711 s each on 4 vCPUs (AMD EPYC, Intel Xeon).", "a r²SCAN single point in VASP, to screen a proposed structure, 111 runs (127 to 129 atoms): 534 to 2,861 s each on 16 vCPUs (AMD EPYC, Intel Xeon).", "a r²SCAN relaxation in VASP, with the guest's force constants, 11 runs (128 to 129 atoms): 1,660 to 3,599 s each on 32 vCPUs (AMD EPYC, Intel Xeon).", "a r²SCAN search for a saddle in VASP, with the guest's force constants and a descent to its ends, 8 runs (129 atoms): 1,623 to 7,437 s each on 32 vCPUs (AMD EPYC, Intel Xeon).", "a r²SCAN search for a saddle in VASP, from an elastic band, with the guest's force constants and a descent to its ends (129 atoms): 12,133 s on 32 vCPUs (AMD EPYC).", "PBEsol single points in VASP, with and without spin, 4 runs (128 to 129 atoms): 1,557 to 2,349 s each on 16 vCPUs (Intel Xeon).", "a search for single sites' forms with the learned potential PET-MAD-S 1.6, which only proposes structures, 2 runs (127 atoms): 602 to 672 s each on 4 vCPUs (AMD EPYC).", "a search for single sites' forms with the learned potential PET-OMat-S 1.0, which only proposes structures, 2 runs (127 atoms): 500 to 505 s each on 4 vCPUs (AMD EPYC).", "a r²SCAN relaxation in VASP, 2 runs (127 atoms): 729 to 966 s each on 32 vCPUs (AMD EPYC).", "a search for the guest's forms at a vacancy with the learned potential PET-OMat-S 1.0, which only proposes structures, 4 runs (128 atoms): 77 to 139 s each on 8 vCPUs (AMD EPYC, Intel Xeon).", "a search for the guest's forms at a vacancy with the learned potential PET-MAD-S 1.6, which only proposes structures, 2 runs (128 atoms): 160 to 182 s each on 8 vCPUs (AMD EPYC)."]}